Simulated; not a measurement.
{"subject": "Diffusion of Cu in place of Al, with one Al vacancy, along the Σ3 (111)[1-10] symmetric tilt boundary of RhAl (CsCl type)", "series": ["Vacancies, alone or with a guest, diffusing along the Σ3 (111)[1-10] symmetric tilt boundary of RhAl (CsCl type), in which the moving element changes", "Diffusion of Cu in place of Al, with one Al vacancy, along grain boundaries of RhAl (CsCl type), in which the boundary changes"], "method": "Plane-wave PAW r²SCAN, at a cutoff of 450 eV, with no spin–orbit coupling, zero-point energy, tunnelling or entropy. The periodic cell has 112 sites and one defect, 8.4 Å from its images. Its size is fixed, as are the atoms at its second boundary, 12.4 Å away. The perfect crystal's cell has 128 sites, and meshes that are about as dense. The perfect crystal's lowest form was also relaxed in r²SCAN in a cell of 432 sites. That changes its lowest energy by -0.16 eV in r²SCAN, and the segregation energies count from there. PBEsol and RPBE take r²SCAN's change. The perfect crystal's barriers are still the smaller cell's. A learned potential proposed the defect's forms and the hops between them, some of several atoms at once, within about 4.5 Å of the boundary. An optimiser of ours then relaxed on r²SCAN's forces the forms that might be lowest, and the forms and saddles of the lowest routes, aiming at 0.03 eV/Å, on 6 k-points and with a Gaussian smearing of 0.25 eV. Those runs had no spin. Hops in which atoms pass from site to site in a ring round the cell, or that take an antisite about half its width from the rest of the defect, were left out. Each relaxed hop was traced from end to end, in steps that move no atom by more than about 1 Å, so a short one may have no points but its ends and its top. No frequencies were calculated. Each energy is a single point on 39 k-points, with a search for lower electronic states, extrapolated from a smearing of 0.15 eV. There the program solves a few k-points and interpolates to the rest, and the search's trials take a coarser mesh. The other methods are such single points on r²SCAN's deciding structures, on 39 k-points, scaled to their own volume of RhAl: PBEsol (360 eV, lengths × 0.9977) and RPBE (360 eV, lengths × 1.0142). Lengths, charges and moments are r²SCAN's. A route is a chain of hops that carries Cu on without end, at least partly along the named direction, and its migration barrier is its highest point over that defect's lowest form. A guest and its vacancy or extra atom travel together, within about half the cell's width, so routes on which they part are left out. Of the host's atoms only Al was sent from site to site, so forms and routes with antisites weren't sought, though any that turned up count. They could raise or lower the barrier. Each migration barrier counts from the lowest state in its own cell, so where the boundary binds the mover it can have a higher one than the crystal and still carry more.", "known_errors": "In random cases without a gap, a second search, twice as hard and on another potential, changed the easiest direction's value by 0.03 eV on average (2% of the mean value), and by over 0.1 eV in 4 of 32, and the other direction's by 0.02 eV on average (1% of the mean value), and by over 0.1 eV in 3 of 32. In tests, mostly of metals' grain boundaries, a new search in a cell of about twice the area changed the easiest direction's value by 0.15 eV on average (8% of the mean value), and by over 0.1 eV in 7 of 12, and the other direction's by 0.13 eV on average (6% of the mean value), and by over 0.1 eV in 3 of 11. One ordered boundary or interface at 0 K isn't a real one, which is more disordered and has many routes. ", "lab_check": "Too few measurements could be compared to pass or fail our migration barriers in conducting compounds. The mean error of r²SCAN was 1.56 eV for 3 loosely measured activation energies of guests in films of TiN (205% of their size, with all of ours too high). Such measurements disagree widely, and a film may have open gaps between its grains.", "clean_boundary": {"method": "r²SCAN", "crystal": "CsCl type", "sigma": 3, "disorientation_deg": 60.0, "energy_J_m2": 1.667, "excess_volume_A": 0.4, "work_of_separation_J_m2": 3.26, "roomiest_hole_radius_A": 2.08, "roomiest_hole_radius_in_the_bulk_A": 1.67, "repeat_in_coincidence_cells": 1, "found_by": "A search of 989 trials on interatomic potentials, ranked by the learned PET-MAD, varied the grains' slide, the boundary's number of atoms and its repeat, at the crystal's composition. r²SCAN relaxed the lowest candidates, and this is the lowest of those that ended soundly, or the simplest that ties with it."}, "in_the_perfect_crystal": [{"defect": "Cu in place of Al, with one Al vacancy", "searched": {"PET-MAD": {"starts": 20, "forms": 5, "paths": 5}, "r²SCAN": {"forms": 5, "paths": 2}}, "forms": [{"form": "A", "Cu": {"neighbours_A": {"Rh": [2.61, 2.61, 2.61, 2.61, 2.61, 2.61, 2.61, 2.61], "Al": [2.93, 2.93, 2.93, 2.94, 2.95, 2.95]}, "next_atom_beyond_those_A": 4.2, "Voronoi_volume_A3": 13.4, "from_the_nearest_Al_site_A": 0.0, "Bader_charge_e": 0.14}, "emptiest_Al_site_before_it_was_emptied": {"neighbours_A": {"Rh": [2.58, 2.58, 2.58, 2.58, 2.58, 2.58, 2.58, 2.58], "Al": [2.98, 2.98, 2.98, 2.98, 2.98, 2.98]}, "next_atom_beyond_those_A": 4.21, "Voronoi_volume_A3": 13.2}, "nearest_atom_to_that_site_now_A": 2.58, "Cu_to_that_A": 6.66, "over_the_lowest_form_eV": {"r²SCAN": 0.0}}, {"form": "B", "Cu": {"neighbours_A": {"Rh": [2.6, 2.6, 2.61, 2.61, 2.61, 2.61, 2.61, 2.61], "Al": [2.91, 2.91, 2.93, 2.93, 2.95, 2.95]}, "next_atom_beyond_those_A": 4.19, "Voronoi_volume_A3": 13.4, "from_the_nearest_Al_site_A": 0.01, "Bader_charge_e": 0.14}, "emptiest_Al_site_before_it_was_emptied": {"neighbours_A": {"Rh": [2.58, 2.58, 2.58, 2.58, 2.58, 2.58, 2.58, 2.58], "Al": [2.98, 2.98, 2.98, 2.98, 2.98, 2.98]}, "next_atom_beyond_those_A": 4.21, "Voronoi_volume_A3": 13.2}, "nearest_atom_to_that_site_now_A": 2.57, "Cu_to_that_A": 4.2, "over_the_lowest_form_eV": {"r²SCAN": 0.06}}, {"form": "C", "Cu": {"neighbours_A": {"Rh": [2.59, 2.61, 2.61, 2.61, 2.61, 2.61, 2.61, 2.62], "Al": [2.92, 2.92, 2.93, 2.95, 2.95, 2.95]}, "next_atom_beyond_those_A": 4.19, "Voronoi_volume_A3": 13.4, "from_the_nearest_Al_site_A": 0.02, "Bader_charge_e": 0.14}, "emptiest_Al_site_before_it_was_emptied": {"neighbours_A": {"Rh": [2.58, 2.58, 2.58, 2.58, 2.58, 2.58, 2.58, 2.58], "Al": [2.98, 2.98, 2.98, 2.98, 2.98, 2.98]}, "next_atom_beyond_those_A": 4.21, "Voronoi_volume_A3": 13.2}, "nearest_atom_to_that_site_now_A": 2.55, "Cu_to_that_A": 5.14, "over_the_lowest_form_eV": {"r²SCAN": 0.08}}, {"form": "D", "Cu": {"neighbours_A": {"Rh": [2.58, 2.59, 2.59, 2.59, 2.62, 2.62, 2.62, 2.62], "Al": [2.92, 2.92, 2.92, 2.92, 2.97]}, "next_atom_beyond_those_A": 4.15, "Voronoi_volume_A3": 13.6, "from_the_nearest_Al_site_A": 0.03, "Bader_charge_e": 0.12}, "emptiest_Al_site_before_it_was_emptied": {"neighbours_A": {"Rh": [2.58, 2.58, 2.58, 2.58, 2.58, 2.58, 2.58, 2.58], "Al": [2.98, 2.98, 2.98, 2.98, 2.98, 2.98]}, "next_atom_beyond_those_A": 4.21, "Voronoi_volume_A3": 13.2}, "nearest_atom_to_that_site_now_A": 2.59, "Cu_to_that_A": 2.95, "over_the_lowest_form_eV": {"r²SCAN": 0.24}}], "main_hops": [{"hop": 1, "between_forms": ["D", "D"], "atoms_that_move_A": [["Cu", 2.93]], "Cu_at_the_top": {"neighbours_A": {"Rh": [2.33, 2.33, 2.33, 2.33]}, "next_atom_beyond_those_A": 3.27, "Voronoi_volume_A3": 17.3, "Bader_charge_e": 0.17}, "top_over_its_two_ends_eV": {"r²SCAN": [2.25, 2.25]}, "top_over_the_lowest_form_eV": {"r²SCAN": 2.49}}], "lowest_route_in_any_direction": {"hops_in_a_repeat": 5, "repeat_A": 2.98, "highest_hop": 1, "migration_barrier_eV": {"r²SCAN": 2.49, "PBEsol": 2.51, "RPBE": 2.24}}}], "at_the_boundary": [{"defect": "Cu in place of Al, with one Al vacancy", "searched": {"PET-MAD": {"starts": 52, "forms": 25, "paths": 65}, "r²SCAN": {"forms": 5, "paths": 7}}, "forms": [{"form": "A", "Cu": {"height_A": 1.16, "neighbours_A": {"Al": [2.24, 2.76, 2.82, 2.82], "Rh": [2.51, 2.57, 2.57, 2.57, 2.71, 2.71, 2.76]}, "next_atom_beyond_those_A": 3.85, "Voronoi_volume_A3": 13.3, "from_the_nearest_Al_site_A": 0.07}, "emptiest_Al_site_before_it_was_emptied": {"height_A": 1.22, "neighbours_A": {"Al": [2.45, 2.85, 2.85, 2.85], "Rh": [2.46, 2.53, 2.53, 2.53, 2.72, 2.72, 2.72]}, "next_atom_beyond_those_A": 3.99, "Voronoi_volume_A3": 13.6}, "nearest_atom_to_that_site_now_A": 1.24, "Cu_to_that_A": 4.84, "host_atoms_well_off_their_sites": 1, "over_the_lowest_form_eV": {"r²SCAN": 0.0}}, {"form": "B", "Cu": {"height_A": 0.08, "neighbours_A": {"Rh": [2.22, 2.28, 2.48, 2.64, 2.65], "Al": [2.51, 2.52]}, "next_atom_beyond_those_A": 2.87, "Voronoi_volume_A3": 13.3, "from_the_nearest_Al_site_A": 2.57}, "emptiest_Al_site_before_it_was_emptied": {"height_A": 1.22, "neighbours_A": {"Al": [2.45, 2.85, 2.85, 2.85], "Rh": [2.46, 2.53, 2.53, 2.53, 2.72, 2.72, 2.72]}, "next_atom_beyond_those_A": 3.99, "Voronoi_volume_A3": 13.6}, "nearest_atom_to_that_site_now_A": 1.75, "Cu_to_that_A": 2.57, "over_the_lowest_form_eV": {"r²SCAN": 2.01}}], "main_hops": [{"hop": 1, "between_forms": ["B", "A"], "atoms_that_move_A": [["Cu", 2.64], ["Al", 1.61]], "Cu_at_the_top": {"height_A": 0.3, "neighbours_A": {"Al": [2.23], "Rh": [2.24, 2.43, 2.43, 2.43]}, "next_atom_beyond_those_A": 3.0, "Voronoi_volume_A3": 14.6}, "top_over_its_two_ends_eV": {"r²SCAN": [0.19, 2.2]}, "top_over_the_lowest_form_eV": {"r²SCAN": 2.2}}], "lowest_route_along_[1-10]": {"hops_in_a_repeat": 8, "repeat_A": {"[1-10]": 2.11, "[11-2]": 3.65}, "highest_hop": 1, "migration_barrier_eV": {"r²SCAN": 2.2, "PBEsol": 2.22, "RPBE": 1.98}}, "lowest_route_along_[11-2]": {"hops_in_a_repeat": 8, "repeat_A": {"[1-10]": 2.11, "[11-2]": 3.65}, "highest_hop": 1, "migration_barrier_eV": {"r²SCAN": 2.2, "PBEsol": 2.22, "RPBE": 1.98}}}], "result": {"in the perfect crystal": {"migration_barrier_eV": {"r²SCAN": 2.49, "PBEsol": 2.51, "RPBE": 2.24}}, "along [1-10]": {"migration_barrier_eV": {"r²SCAN": 2.2, "PBEsol": 2.22, "RPBE": 1.98}}, "along [11-2]": {"migration_barrier_eV": {"r²SCAN": 2.2, "PBEsol": 2.22, "RPBE": 1.98}}, "segregation_energy_eV_negative_if_bound": {"r²SCAN": -0.67, "PBEsol": -0.92, "RPBE": -0.64}, "easiest_top_over_the_lowest_state_in_the_perfect_crystal_eV": {"r²SCAN": 1.53, "PBEsol": 1.3, "RPBE": 1.34}, "easiest_direction_less_the_perfect_crystal_eV": {"r²SCAN": -0.28, "PBEsol": -0.29, "RPBE": -0.26}, "agreement": "The methods agree on the sign. In r²SCAN, PBEsol and RPBE the migration barrier is lower along the boundary. They span 0.03 eV, or 10% of the largest.", "with_the_segregation_energy_counted": {"about": "That difference plus the segregation energy is the change in the activation energy of the flux that this defect carries, while it's dilute and in equilibrium with the perfect crystal. A strongly bound one soon fills its sites, and then gains less. Another defect may carry more.", "easiest_direction_less_the_perfect_crystal_eV": {"r²SCAN": -0.96, "PBEsol": -1.21, "RPBE": -0.9}, "agreement": "The methods agree on the sign. In r²SCAN, PBEsol and RPBE that flux has a lower activation energy along the boundary. They span 0.31 eV, or 26% of the largest."}, "log10_rates": {"about": "The common logarithm of (kT/h) exp(−E/kT), per second, with that migration barrier as E. The prefactor is assumed, and entropies and correlation are left out, so it may be off by a few powers of ten. It's for a defect that is already there.", "at_100_C": {"easiest direction": {"r²SCAN": -16.8, "PBEsol": -17.1, "RPBE": -13.9, "spread": 3.2}, "perfect crystal": {"r²SCAN": -20.7, "PBEsol": -21.0, "RPBE": -17.4, "spread": 3.6}}, "at_400_C": {"easiest direction": {"r²SCAN": -3.3, "PBEsol": -3.5, "RPBE": -1.7, "spread": 1.8}, "perfect crystal": {"r²SCAN": -5.5, "PBEsol": -5.6, "RPBE": -3.6, "spread": 2.0}}}}, "structures": {"of": "Cu in place of Al, with one Al vacancy, at the boundary, relaxed in r²SCAN", "cell_A": [[8.4246, 0.0, 0.0], [4.2123, 7.2959, 0.0], [0.0, 0.0, 24.8671]], "boundary_at_z_A": 12.43, "symbols": "Rh Rh Rh Rh Rh Rh Rh Rh Rh Rh Rh Rh Al Al Al Al Al Al Al Al Rh Rh Rh Rh Rh Rh Rh Rh Rh Rh Rh Rh Rh Rh Rh Rh Rh Rh Rh Rh Rh Rh Rh Rh Rh Rh Rh Rh Rh Rh Rh Rh Rh Rh Rh Rh Rh Rh Rh Rh Rh Rh Rh Rh Al Al Al Al Al Al Al Al Al Al Al Al Al Al Al Al Al Al Al Al Al Al Al Al Al Al Al Al Al Al Al Al Al Al Al Al Al Al Al Al Al Al Al Al Al Al Cu", "lowest_form_A": [[2.11, 1.22, 0.0], [4.21, 2.43, 1.93], [4.21, 2.43, 22.93], [4.21, 4.86, 0.0], [6.32, 6.08, 1.93], [6.32, 6.08, 22.93], [6.32, 1.22, 0.0], [8.43, 2.43, 1.93], [8.43, 2.43, 22.93], [8.43, 4.86, 0.0], [10.53, 6.08, 1.93], [10.53, 6.08, 22.93], [0.0, 0.0, 1.22], [0.0, 0.0, 23.64], [2.11, 3.65, 1.22], [2.11, 3.65, 23.64], [4.21, 0.0, 1.22], [4.21, 0.0, 23.64], [6.32, 3.65, 1.22], [6.32, 3.65, 23.64], [0.0, 0.0, 3.7], [2.11, 1.22, 5.4], [4.21, 2.43, 7.12], [-0.0, 0.0, 8.77], [2.13, 1.28, 10.63], [4.34, 2.36, 12.45], [2.1, 1.25, 14.25], [0.01, -0.01, 16.03], [4.22, 2.43, 17.75], [2.11, 1.22, 19.47], [0.0, -0.0, 21.17], [2.11, 3.65, 3.7], [4.21, 4.86, 5.4], [6.32, 6.08, 7.12], [2.1, 3.65, 8.85], [4.17, 4.81, 10.63], [6.39, 6.04, 12.46], [4.18, 4.84, 14.25], [2.11, 3.64, 16.02], [6.32, 6.08, 17.74], [4.21, 4.86, 19.47], [2.11, 3.65, 21.16], [4.21, 0.0, 3.69], [6.32, 1.22, 5.38], [8.42, 2.44, 7.11], [4.2, -0.01, 8.79], [6.31, 1.22, 10.5], [8.3, 2.44, 12.45], [6.33, 1.21, 14.36], [4.21, -0.0, 16.08], [8.42, 2.42, 17.75], [6.32, 1.21, 19.48], [4.21, -0.0, 21.17], [6.32, 3.65, 3.69], [8.43, 4.86, 5.39], [10.52, 6.08, 7.11], [6.32, 3.66, 8.79], [8.46, 4.84, 10.59], [10.46, 6.19, 12.45], [8.46, 4.84, 14.28], [6.32, 3.65, 16.08], [10.54, 6.08, 17.75], [8.43, 4.86, 19.47], [6.32, 3.65, 21.17], [2.11, 1.22, 2.74], [4.21, 2.43, 4.51], [0.0, -0.0, 6.27], [2.1, 1.23, 8.05], [4.18, 2.45, 9.8], [0.0, -0.0, 13.52], [4.18, 2.45, 15.07], [2.1, 1.22, 16.82], [0.01, -0.0, 18.6], [4.21, 2.43, 20.36], [2.11, 1.22, 22.13], [4.21, 4.86, 2.74], [6.32, 6.08, 4.52], [2.1, 3.65, 6.31], [4.2, 4.86, 8.05], [6.27, 6.11, 9.84], [2.12, 3.64, 12.42], [6.31, 6.08, 15.06], [4.2, 4.86, 16.82], [2.11, 3.64, 18.56], [6.32, 6.08, 20.35], [4.21, 4.86, 22.13], [6.32, 1.22, 2.73], [8.43, 2.43, 4.51], [4.21, -0.0, 6.26], [6.32, 1.22, 8.0], [8.46, 2.41, 9.82], [4.21, -0.0, 11.22], [4.21, -0.01, 13.64], [8.46, 2.44, 15.07], [6.32, 1.21, 16.87], [4.21, -0.0, 18.61], [8.43, 2.43, 20.36], [6.32, 1.22, 22.14], [8.43, 4.86, 2.74], [10.53, 6.08, 4.51], [6.32, 3.65, 6.26], [8.43, 4.86, 8.04], [10.57, 6.06, 9.82], [6.32, 3.65, 11.22], [6.32, 3.65, 13.64], [10.54, 6.04, 15.07], [8.44, 4.86, 16.83], [6.32, 3.65, 18.61], [10.53, 6.08, 20.36], [8.43, 4.86, 22.14], [0.01, -0.01, 11.28]], "top_of_the_easiest_route_A": [[2.11, 1.22, 0.0], [4.21, 2.43, 1.93], [4.21, 2.43, 22.93], [4.21, 4.86, 0.0], [6.32, 6.08, 1.93], [6.32, 6.08, 22.93], [6.32, 1.22, 0.0], [8.43, 2.43, 1.93], [8.43, 2.43, 22.93], [8.43, 4.86, 0.0], [10.53, 6.08, 1.93], [10.53, 6.08, 22.93], [0.0, 0.0, 1.22], [0.0, 0.0, 23.64], [2.11, 3.65, 1.22], [2.11, 3.65, 23.64], [4.21, 0.0, 1.22], [4.21, 0.0, 23.64], [6.32, 3.65, 1.22], [6.32, 3.65, 23.64], [-0.02, -0.01, 3.69], [2.07, 1.2, 5.38], [4.17, 2.41, 7.09], [-0.06, -0.04, 8.84], [2.05, 1.21, 10.47], [4.28, 2.34, 12.44], [2.33, 1.37, 14.63], [0.07, 0.03, 16.04], [4.27, 2.46, 17.77], [2.14, 1.23, 19.51], [0.02, 0.01, 21.18], [2.09, 3.64, 3.69], [4.18, 4.85, 5.38], [6.27, 6.06, 7.1], [2.05, 3.62, 8.79], [4.11, 4.82, 10.61], [6.46, 5.85, 12.4], [4.2, 4.88, 14.21], [2.15, 3.71, 16.07], [6.37, 6.09, 17.77], [4.24, 4.88, 19.48], [2.12, 3.66, 21.18], [4.19, -0.01, 3.68], [6.29, 1.2, 5.37], [8.37, 2.4, 7.1], [4.16, -0.02, 8.76], [6.24, 1.19, 10.5], [8.19, 2.61, 12.36], [6.38, 1.22, 14.31], [4.29, -0.01, 16.13], [8.46, 2.46, 17.77], [6.35, 1.23, 19.49], [4.23, 0.01, 21.18], [6.3, 3.64, 3.69], [8.39, 4.85, 5.38], [10.49, 6.06, 7.1], [6.25, 3.62, 8.76], [8.39, 4.82, 10.51], [10.29, 6.12, 12.4], [8.49, 4.85, 14.3], [6.39, 3.69, 16.09], [10.58, 6.11, 17.78], [8.46, 4.88, 19.49], [6.34, 3.66, 21.18], [2.1, 1.21, 2.72], [4.19, 2.42, 4.5], [-0.04, -0.02, 6.27], [2.05, 1.19, 7.97], [4.11, 2.42, 9.77], [-0.31, -0.15, 11.48], [4.35, 2.53, 15.12], [2.15, 1.24, 17.0], [0.04, 0.01, 18.58], [4.24, 2.45, 20.37], [2.11, 1.22, 22.15], [4.2, 4.86, 2.73], [6.29, 6.07, 4.5], [2.07, 3.63, 6.28], [4.15, 4.84, 8.03], [6.24, 6.05, 9.79], [2.1, 3.64, 12.72], [6.31, 6.12, 15.04], [4.25, 4.91, 16.81], [2.15, 3.68, 18.59], [6.34, 6.09, 20.36], [4.22, 4.87, 22.13], [6.31, 1.21, 2.72], [8.4, 2.42, 4.5], [4.17, -0.02, 6.24], [6.27, 1.18, 7.98], [8.39, 2.41, 9.77], [4.12, -0.03, 11.21], [4.23, 0.02, 13.67], [8.5, 2.42, 15.02], [6.38, 1.23, 16.85], [4.26, 0.01, 18.64], [8.45, 2.44, 20.36], [6.33, 1.22, 22.14], [8.42, 4.86, 2.72], [10.51, 6.07, 4.5], [6.28, 3.63, 6.24], [8.38, 4.83, 8.0], [10.45, 6.0, 9.76], [6.21, 3.61, 11.2], [6.32, 3.65, 13.65], [10.61, 6.09, 15.05], [8.49, 4.88, 16.86], [6.35, 3.67, 18.63], [10.56, 6.09, 20.36], [8.44, 4.87, 22.14], [1.29, 0.76, 12.74]]}, "run_times": ["search for forms and paths on the learned potential PET-MAD (111 atoms): 662 s on 16 vCPUs (Intel Xeon).", "r²SCAN relaxations of forms, paths and saddles in the DFT code, 9 runs (111 atoms): 9 to 46 s each on one H100.", "force constants on the learned potential PET-MAD, from which DFT's optimiser starts, 7 runs (111 atoms): 34 to 80 s each on 8 vCPUs (AMD EPYC, Intel Xeon).", "search for forms and paths on the learned potential PET-MAD, 12 runs (111 to 127 atoms): 3 to 113 s each on 8 vCPUs (AMD EPYC, Intel Xeon).", "r²SCAN single point, with a search for lower electronic states, in the DFT code, 4 runs (111 to 112 atoms): 690 to 873 s each on 8 vCPUs (AMD EPYC 9755, Intel Xeon).", "PBEsol stresses of the perfect crystal, for its lattice, in the DFT code (2 atoms): 10 s on 16 vCPUs (AMD EPYC).", "PBEsol single point, with a search for lower electronic states, in the DFT code, 3 runs (111 to 112 atoms): 338 to 393 s each on 8 vCPUs (AMD EPYC 9755, Intel Xeon).", "RPBE stresses of the perfect crystal, for its lattice, in the DFT code (2 atoms): 8 s on 16 vCPUs (AMD EPYC).", "RPBE single point, with a search for lower electronic states, in the DFT code, 3 runs (111 to 112 atoms): 334 to 395 s each on 8 vCPUs (AMD EPYC, AMD EPYC 9755).", "r²SCAN relaxations of forms, paths and saddles in the DFT code, 6 runs (127 atoms): 115 to 440 s each on 8 vCPUs (AMD EPYC, AMD EPYC 9755).", "r²SCAN single point, with a search for lower electronic states, in the DFT code, 8 runs (127 to 432 atoms): 32 to 139 s each on one H100.", "PBEsol single point, with a search for lower electronic states, in the DFT code, 3 runs (127 atoms): 19 to 21 s each on one H100.", "RPBE single point, with a search for lower electronic states, in the DFT code, 3 runs (127 atoms): 21 to 25 s each on one H100.", "r²SCAN single point, with a search for lower electronic states, in the DFT code (128 atoms): 207 s on 16 vCPUs (AMD EPYC).", "PBEsol single point, with a search for lower electronic states, in the DFT code (128 atoms): 87 s on 16 vCPUs (AMD EPYC).", "RPBE single point, with a search for lower electronic states, in the DFT code (128 atoms): 80 s on 16 vCPUs (AMD EPYC).", "r²SCAN relaxation (127 atoms): 149 s on 8 vCPUs (AMD EPYC 9755).", "r²SCAN relaxation (431 atoms): 21 s on one H100."]}